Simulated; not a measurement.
{"formula": "NbTe2", "space_group": "P6_3/mmc", "property": "phonon-limited electrical resistivity", "method": {"name": "An attempt at harmonic phonons and their coupling to the electrons by linear response in r²SCAN, without spin–orbit coupling", "program": "dft", "known_error": "In our tests, several metals that have been made had an imaginary phonon in PBEsol, and of the 48 that didn't, three had one in r²SCAN."}, "notes": ["The run wasn't on the structure given, but on the one to which it relaxes again in r²SCAN without dispersion forces or moments.", "The remaining notes are on the crystal's structure and ground state.", "r²SCAN+rVV10 can give a metal moments that are too large, or that the real one lacks, and can choose the wrong order."], "caution": "The crystal's structure or ground state is in some doubt; see the notes after the results.", "values": {"resistivity_300K_microohm_cm": null}, "structure": {"cell": {"a": 3.712, "c": 13.801}, "sites": [["Nb", "2b", 0, 0, 0.25], ["Te", "4f", "1/3", "2/3", 0.1185]], "relaxed_in": "r²SCAN+rVV10", "starting_structure": "a guess, made by putting other elements into a known structure and scaling its cell"}, "ground_state": {"method": "r²SCAN+rVV10", "program": "dft", "energy_above_hull_meV_per_atom": 0, "magnetic_order": "antiferromagnetic", "kind_of_order_is_decided_in_this_method": false}, "notes_on_the_results": {"notes": ["No value is given. The ground state has moments, which a run in PBEsol didn't keep, and this calculation is of the crystal without them.", "In r²SCAN it has an imaginary harmonic phonon, of 5.6i meV at q = (0.33, 0, 0) in the reciprocal axes of the cell that is given. The crystal may distort, or be held by its atoms' own motion, or the functional may be wrong. In that phonon, Nb has 66% of the atoms' mean square displacement and Te 34%. That displacement is 73% in the plane of a and b and 27% along c. Of the mean square motion between Nb and its nearest neighbours (Te), 5% is along the bonds and the rest across them.", "The remaining notes are on the crystal's structure and ground state.", "The magnetic order is undecided, since the lowest states are too close to rank with confidence."]}, "run_times": {"this_property": ["r²SCAN single point (6 atoms, 72 k-points): 6 s on 4 vCPUs (Intel Xeon).", "r²SCAN relaxation (6 atoms, 300 k-points, 5 steps): 19 s on 4 vCPUs (Intel Xeon).", "r²SCAN relaxation (6 atoms, 676 k-points, 4 steps): 7 s on 16 vCPUs (AMD EPYC).", "r²SCAN DFPT electron–phonon coupling with its ground state, Boltzmann resistivity and Eliashberg equations, stopped early after an imaginary phonon (6 atoms, 243 k-points, 9-point q-mesh): 67 s on 16 vCPUs (AMD EPYC).", "Together these used 21 vCPU-minutes."]}}